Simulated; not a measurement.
{"formula": "BaOsH9", "space_group": "P6_3/mmc", "property": "orbital make-up of the electronic states", "method": {"name": "r²SCAN, with Löwdin's projections of the states", "program": "our DFT code", "known_error": "In our tests on 61 crystals, our DFT code and VASP agreed within 0.05 eV on a centre and 1 point on a share nine times in ten, but another choice of orbitals often changes a share by 10 to 60% of itself, and typically moves a centre by 0.1 eV, or by 0.3 for an early metal's d and 0.7 for a metal's p."}, "notes": ["Our DFT code projects the states on free atoms' orbitals, made orthogonal by Löwdin's method, and our own script averages over energy, so counts and shares are approximate.", "A shell's centre is the mean energy of the middle 80% of its filled states, over all its element's atoms, and its marks are the means around their 10% and 90% points. Its count includes its share of the bonds, so a formally empty shell has one too.", "Energies are from the Fermi level, and states are counted down to −12 eV, or −17 for Ba 5p. A shell may have gaps between its marks, so its centre is a mean and needn't be a level. Weight in a distant band can pull a mark far out, and the centre too.", "Densities of states are of both spins, and are converged to about 5%, except beside narrow peaks and in dips. Those at the Fermi level are averaged over about 0.1 eV, so beside a steep edge they take in its tail.", "The rest of the states lies in shells that aren't named, such as most elements' outer s, or in no orbital, as between the atoms. Most metals' empty p shells aren't projected on, so their neighbours' counts and shares take in part of that weight.", "The empty d shell of Ba is projected on for the shares, and not for the counts.", "The d shell of Ba is wide enough to take in part of the neighbours' states, so its weight at the Fermi level can be too high.", "These states are calculated without spin–orbit coupling, which would split Ba 5p and Os 5d."], "structure": {"cell": {"a": 5.19, "c": 9.46}, "sites": [["Ba", "2a", 0, 0, 0], ["Os", "2c", "1/3", "2/3", 0.25], ["H", "6h", 0.1453, 0.2906, 0.25], ["H", "12k", 0.466, 0.932, 0.1268]], "relaxed_in": "r²SCAN", "starting_structure": "a guess, made by putting other elements into another crystal's structure, and relaxing or resizing it with learned potentials"}, "values": {"filled_shells": {"Ba 5p": {"electrons_per_atom": 6.0, "centre_eV": -14.83, "lower_mark_eV": -15.0, "upper_mark_eV": -13.6}, "Os 5d": {"electrons_per_atom": 6.9, "centre_eV": -6.77, "lower_mark_eV": -7.5, "upper_mark_eV": -4.8}, "H 1s": {"electrons_per_atom": 1.2, "centre_eV": -6.44, "lower_mark_eV": -9.2, "upper_mark_eV": -4.8}}, "states_at_the_fermi_level_per_eV_per_atom": 0.1, "mean_states_per_eV_per_atom_in_ranges_from_the_fermi_level": {"−1.5 to 0 eV": 0.061, "−0.3 to 0 eV": 0.12, "0 to 0.3 eV": 0.12, "0 to 1.5 eV": 0.2}, "shares_at_the_fermi_level_percent": {"Ba 5d": 39, "Os 5d": 31, "H 1s": 26, "the rest": 4}, "states_at_the_fermi_level_per_eV_per_atom_of_its_element": {"Ba 5d": 0.45, "Os 5d": 0.36, "H 1s": 0.034}}, "ground_state": {"method": "r²SCAN", "program": "our DFT code", "energy_above_hull_meV_per_atom": 143, "magnetic_order": "none"}, "notes_on_the_results": {"notes": ["Within 1.5 eV of the Fermi level the density of states, per eV and atom and averaged over about 0.1 eV, is highest (0.27) at +1.10 eV. Unaveraged, it is under 0.002, as in a gap or a very light band, from about −4.83 to −0.93 eV.", "The remaining notes are on the crystal's structure and ground state.", "The ground state's Fermi level lies about 0.9 eV above a gap of about 3.9 eV, with 2 electrons between them for every 22 atoms."]}, "run_times": {"this_property": ["Our DFT code, r²SCAN single point with density of states, 2 runs (22 atoms, 256 k-points, 1,575-point k-mesh for the density of states): 16 to 20 s each on 16 vCPUs (Intel Xeon).", "Of these, the runs added for the analysis of the shells (methods run: r²SCAN) used 5.3 vCPU-minutes.", "Of these, the runs added for the analysis of the Fermi level (methods run: r²SCAN) used 4.3 vCPU-minutes.", "A calculation may also rest on runs that weren't added for it."]}}